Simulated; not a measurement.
{"series": "Adsorption of compounds of Ti on chlorinated rutile TiO₂(110), with 2.6 terminal Cl and 2.6 bridging Cl per nm²", "what_changes": "the ligands", "about": "These values are gathered from the members' own records, and the series may have further members that aren't given here. A pair of members is compared in the methods that have both. The methods disagree on it if two put it in opposite orders, each by more than any stated margin, and it's otherwise too close to tell if one is within that margin. Signs are counted likewise. A percentage is null where the mean size is within the margin. Agreement between methods doesn't show that they're right.", "quantities": [{"quantity": "adsorption energy, in eV", "methods_and_checks": ["Plane-wave PAW DFT, with one adsorbate in a periodic slab's cell. A learned potential proposed the poses, r²SCAN+rVV10 relaxed the best, and the other functionals took its lowest structure, which they relaxed again on metals and left as it was elsewhere, so another form may be lower in them. Each value is for the lowest structure found in which the adsorbate stays whole, counted from the clean slab and the free adsorbate, and is negative for binding. A member that reacted in every start, or in effect in its lowest structure, is missing. Reactions weren't searched for and no barrier was calculated, so a member with no remark on a lower product may be only metastable too. Members can also differ in their cell, as each one's coverage shows, and unlike surfaces in their slab's thickness and in how fully they're ended."], "members": [{"member": "TiCl4", "note": "0.9 per nm²; Cl bonded to the surface's Ti at 2.55 Å; its class is unchecked against measurements", "r²SCAN+rVV10": -0.66, "rev-vdW-DF2": -0.46, "RPBE-D3": -0.35, "HSE06-D3": -0.9, "ωB97M-V": -0.69}, {"member": "Ti(NMe2)4", "note": "0.9 per nm²; H partly bonded to the surface's Ti at 2.54 Å; its class is unchecked against measurements; its own record has a doubt", "r²SCAN+rVV10": -1.2, "rev-vdW-DF2": -1.06, "RPBE-D3": -1.16, "HSE06-D3": -1.13}, {"member": "Ti(OiPr)4", "note": "0.4 per nm²; O bonded to the surface's Ti at 1.90 Å, with 1 Ti–O bond much stretched, with 1 Ti–Cl bond of the slab opened; its class is unchecked against measurements; its own record has a doubt", "r²SCAN+rVV10": -1.73, "rev-vdW-DF2": -1.37, "RPBE-D3": -1.39, "HSE06-D3": -1.88, "ωB97M-V": -1.92}], "agreement": {"margin": 0.05, "all methods": {"on_each_member's_sign": {"agree": 3, "disagree": 0}, "on_each_pair's_order": {"agree": 3, "disagree": 0}}, "rev-vdW-DF2 against r²SCAN+rVV10": {"on_each_member's_sign": {"agree": 3, "disagree": 0}, "on_each_pair's_order": {"agree": 3, "disagree": 0}, "mean_difference": 0.233, "mean_absolute_difference_as_percent_of_the_mean_size": 19.5, "mean_absolute_difference_in_changes_between_members_as_percent_of_their_mean_size": 20.6}, "RPBE-D3 against r²SCAN+rVV10": {"on_each_member's_sign": {"agree": 3, "disagree": 0}, "on_each_pair's_order": {"agree": 3, "disagree": 0}, "mean_difference": 0.23, "mean_absolute_difference_as_percent_of_the_mean_size": 19.2, "mean_absolute_difference_in_changes_between_members_as_percent_of_their_mean_size": 28.0}, "HSE06-D3 against r²SCAN+rVV10": {"on_each_member's_sign": {"agree": 3, "disagree": 0}, "on_each_pair's_order": {"agree": 3, "disagree": 0}, "mean_difference": -0.107, "mean_absolute_difference_as_percent_of_the_mean_size": 12.8, "mean_absolute_difference_in_changes_between_members_as_percent_of_their_mean_size": 29.0}, "ωB97M-V against r²SCAN+rVV10": {"on_each_member's_sign": {"agree": 2, "disagree": 0}, "on_each_pair's_order": {"agree": 1, "disagree": 0}, "mean_difference": -0.11, "mean_absolute_difference_as_percent_of_the_mean_size": 9.2, "mean_absolute_difference_in_changes_between_members_as_percent_of_their_mean_size": 15.0}}}]}